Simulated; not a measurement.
{"formula": "La3Ni8Au", "space_group": "R3m", "property": "Bader charges", "method": {"name": "r²SCAN, with Bader's analysis of the density", "program": "our DFT code", "known_error": "In our tests on over 100 crystals, our DFT code's and VASP's mean charges of an element differed by 0.01 e in the median, and by about 0.3 e at most, in perchlorates, where our DFT code's match a calculation with all the electrons."}, "notes": ["Sites are numbered by element in the order of the structure's list, and are given only where an element's atoms differ by 0.05 e or more.", "A Bader charge is not an oxidation state: in a salt it's usually smaller, and in an alloy it also counts how the atoms share the space.", "Our own script averages the atoms' charges, and gives any maximum of the density on a bond between two like atoms of a non-metal or metalloid to those atoms.", "Electrons between the atoms, as in an electride, count as an atom's unless the density has a maximum there.", "The values leave out spin–orbit coupling."], "caution": "The crystal's structure or ground state is in some doubt; see the notes after the results.", "values": {"mean_charges_e": {"La": 1.24, "Ni": -0.38, "Au": -0.69}, "charges_of_unlike_sites_e": {"La1": 1.34, "La2": 1.17, "La3": 1.21, "Ni1": -0.22, "Ni2": -0.52, "Ni3": -0.41, "Ni4": -0.36}, "mean_basin_volumes_Å3": {"La": 18.7, "Ni": 13.6, "Au": 20.4}}, "structure": {"cell": {"a": 5.058, "c": 25.118}, "sites": [["La", "3a", 0, 0, 0], ["La", "3a", 0, 0, 0.1285], ["La", "3a", 0, 0, 0.5145], ["Ni", "3a", 0, 0, 0.3179], ["Ni", "3a", 0, 0, 0.8187], ["Ni", "9b", 0.1686, 0.8314, 0.4001], ["Ni", "9b", 0.1679, 0.8321, 0.9028], ["Au", "3a", 0, 0, 0.6348]], "relaxed_in": "r²SCAN", "starting_structure": "a guess, made by putting other elements into a known structure and scaling its cell"}, "ground_state": {"method": "r²SCAN", "program": "our DFT code", "energy_above_hull_meV_per_atom": 80, "magnetic_order": "ferromagnetic", "kind_of_order_is_decided_in_this_method": false}, "notes_on_the_results": {"notes": ["The remaining notes are on the crystal's structure and ground state.", "DFT often gives a metal weak moments that the real one lacks, so this one's may not be real."]}, "run_times": {"this_property": ["Our DFT code, r²SCAN single point with Bader charges (12 atoms, 500 k-points, spin-polarised): 3.2 min on 16 vCPUs (Intel Xeon)."]}}